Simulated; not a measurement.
{"material": "I4/mmm VNi₃(001) on R-3m Cs₂O(0001)", "family": "metals on semiconductors and insulators", "design": {"substrate": "Cs2O", "film": "VNi3", "fit": 1}, "method": "One abrupt interface between two stoichiometric slabs in vacuum, at 0 K, with the film strained to the substrate. Indices are on the axes of each space group's standard setting. Each crystal was relaxed beforehand in r²SCAN+rVV10 in VASP. The learned potential PET-MAD ranked its faces and endings, and with D3 chose the arrangement, and but for magnetic metals and some other magnets set the film's thinning and inner displacements and each slab's far face, which DFT holds as they are. r²SCAN+rVV10 in our DFT code (PAW, 480 eV, dipole correction) relaxed up to 6 Å on each side of the interface, and the same atoms of each slab alone, for up to three pairs of endings. The values are those of the pair with the highest work of separation less the cost of its two cuts, which is the potential's less what the bare slabs gain in DFT. Band edges are those of the unstrained bulk crystals in HSE06, plus any spin–orbit shift from r²SCAN in VASP, lined up by the atoms' potentials in each slab's middle, and followed to the interface along any field there.", "check_against_measurements": {"summary": "The barriers were compared with published measurements on 249 pairs, whatever face was measured and with a pair's two barriers related by its measured gap, and were 0.45 eV off for electrons and 0.53 for holes (root mean square), with the largest misses on wide gaps. Their differences between two substrates under one metal beat predicting none, though for electrons only narrowly without the gaps of over 5 eV, but those between two metals on one substrate didn't: they were 0.44 eV off against 0.38, though 70% of those measured at 0.2 eV or more had the right sign. The works were compared with those of 62 pairs, mostly from liquid drops on ceramics or glass and then raised by 28% (the median by which the solid metals' calculated surface energies exceed their liquids' measured surface tensions), and were 0.76 J/m² too high on average, most of all on nitrides, SiC and diamond, and their differences were worse than predicting none (1.04 against 0.54 J/m²). The dipole is unchecked. Where two metals' barriers were calculated to differ by 0.65 eV or more, the measured difference was typically a third of that, so a ranking of metals is the calculation's, and may not hold in real contacts. The 25 electron barriers that were calculated at 0.6 eV or less, with 1.5 eV or more for holes, were 0.5 eV too low on average. About a fifth of the library was added after this comparison: most of its magnets, ordered alloys and semimetals, every crystal of over 24 atoms, and those with Pr, Nd or a noble gas. Eleven electron barriers with those metals, seven of them Cr's, were then 0.77 eV off, or 0.43 without Cr on BN, which was 2.2 eV too low. Three more were stopped unfinished.", "properties": {"electron barrier": {"bar": "missed, with an error in a change of substrate of 0.63 eV, against a bar of 0.40 and 1.31 for predicting no change", "least_change_taken_as_resolved": "0.65 eV"}, "hole barrier": {"bar": "missed, with an error in a change of substrate of 0.80 eV, against a bar of 0.40 and 1.71 for predicting no change", "least_change_taken_as_resolved": "0.8 eV"}}, "failed": {"a barrier's change between two metals on one substrate": "an error of 0.44 eV, against a bar of 0.40 and 0.38 for predicting no change", "work of separation": "an error in a change of 1.04 J/m², against a bar of 0.45 and 0.54 for predicting no change"}}, "known_limit": "Against measurements of liquid metals on crystals with a gap, this method's works of separation did worse than predicting no change. They are those of ideal, clean faces, and can be many times the measured ones, above all on diamond, SiC and nitrides. Our DFT code often warns that a k-mesh, which is shifted off Γ, lacks the crystal's symmetry. For 107 bulk crystals with that warning, the HSE06 gaps were within 0.1 eV of VASP's. Its effect on the slabs is untested.", "warnings": ["Nothing tests how far the two crystals would react in time, or whether this interface could be grown. Other faces, endings or oxygen contents can give very different values."], "caution": "Some of these results are doubtful; see the notes after them.", "substrate": {"formula": "Cs2O", "space_group": "R-3m", "lattice_lengths_A": [4.155, 4.155, 19.272], "face": "(0001)", "cells_in_the_ending": 1, "outer_planes_before_relaxing": "Cs, O at 1.5 Å", "on_the_relaxed_bare_face": "each element's outermost atom lies at a depth of 0.0 Å for Cs and 1.5 Å for O", "hse06_gap_eV": 2.27, "r2scan_rvv10_gap_without_spin_orbit_coupling_eV": 1.58, "spin_orbit_coupling_included": true, "bare_ionisation_energy_eV": 2.24, "bare_electron_affinity_eV": -0.03}, "film": {"formula": "VNi3", "space_group": "I4/mmm", "lattice_lengths_A": [3.484, 3.484, 7.109], "face": "(001)", "cells_in_the_ending": 1, "outer_planes_before_relaxing": "Ni₂, VNi at 1.8 Å", "on_the_relaxed_bare_face": "each element's outermost atom lies at a depth of 0.0 Å for Ni and 1.6 Å for V", "note": "The lattice lengths are the unstrained crystal's, and the bare levels the strained film's.", "bare_work_function_eV": 4.59}, "fit": "6 cells of VNi₃(001) on 5 of Cs₂O(0001), with [010] along [10-10], in 74.7 Å² and 141 atoms; the film is strained by +3.3% and −0.6% in the plane and −1.2% along its normal", "values": {"electron_barrier_eV": 1.66, "hole_barrier_eV": 0.6, "work_of_separation_J_per_m2": 0.69, "shortest_distance_across_A": 3.22, "interface_dipole_eV": 2.95}, "standard_errors": {"work_of_separation_J_per_m2": 0.05, "electron_barrier_eV": 0.2, "hole_barrier_eV": 0.2, "interface_dipole_eV": 0.22, "shortest_distance_across_A": 0.13}, "definitions": {"electron_barrier_eV": "The substrate's conduction edge less the Fermi level.", "hole_barrier_eV": "The Fermi level less the substrate's valence edge.", "work_of_separation_J_per_m2": "The energy to part the interface into two relaxed slabs, with the film still strained.", "shortest_distance_across_A": "The shortest distance between an atom of the substrate and one of the film.", "interface_dipole_eV": "How far joining raises the film's levels against the substrate's, from where a common vacuum level puts them.", "standard_errors": "Rough allowances for tied endings, a field in a slab, charge in r²SCAN's bands or a semimetal's gap on the k-mesh. They aren't statistical, and leave out the method's own error."}, "search": ["the learned potential PET-MAD, with D3's dispersion, relaxed 32 placings of 2 pairs of endings, and has a work of separation of 0.65 J/m² for this one", "Cs₂O ends, before relaxing and in one cell of its face, in Cs, O at 1.5 Å", "VNi₃ ends, before relaxing and in one cell of its face, in Ni₂, VNi at 1.8 Å"], "other_endings": ["in the same DFT with VNi₃ ending in VNi, Ni₂ at 1.8 Å, which ranks 0.10 J/m² behind: electron barrier 1.67 eV, hole barrier 0.59 eV, dipole +3.15 eV and work of separation 0.59 J/m², with a bare work function of 4.80 eV for VNi₃ and V–Cs nearest across (its joined cell's furthest atom, of O, moved 0.34 Å; less sure, for charge in r²SCAN's own bands and states deep in a bare slab's gap)", "another pair of endings ties with the first, in this ranking or in the potential's alone, so its values could have come first"], "bonding": "shortest distance across 3.22 Å (Ni–Cs, the film's atom first); contacts within 1.17 times their covalent radii and 0.7 Å of both atoms' shortest: Ni–Cs 21.4 per nm² at 3.22–4.04 Å", "structure": {"cell_A": [[0.0, 7.196, 0.0], [-10.387, -3.598, 0.0], [0.0, 0.0, 44.8]], "symbols": "Cs O Cs Cs O Cs Cs O Cs Cs O Cs Cs O Cs Cs O Cs Cs O Cs Cs O Cs Cs O Cs Cs O Cs Cs O Cs Cs O Cs Cs O Cs Cs O Cs Cs O Cs V Ni Ni Ni V Ni Ni Ni V Ni Ni Ni V Ni Ni Ni V Ni Ni Ni V Ni Ni Ni V Ni Ni Ni V Ni Ni Ni V Ni Ni Ni V Ni Ni Ni V Ni Ni Ni V Ni Ni Ni V Ni Ni Ni V Ni Ni Ni V Ni Ni Ni V Ni Ni Ni V Ni Ni Ni V Ni Ni Ni V Ni Ni Ni V Ni Ni Ni V Ni Ni Ni V Ni Ni Ni V Ni Ni Ni V Ni Ni Ni", "substrate_atoms": 45, "positions_from_the_learned_potential_A": [[-6.23, 3.6, 6.89], [-8.31, 2.41, 8.44], [-6.22, 1.2, 9.91], [-8.31, 2.4, 13.22], [-6.23, 1.2, 14.74], [-8.31, 0.0, 16.26], [-6.21, 1.24, 19.41], [-8.3, 0.02, 20.75], [-8.3, 2.41, 22.45], [-2.07, 3.6, 6.89], [-4.16, 2.41, 8.44], [-2.07, 1.2, 9.91], [-4.15, 2.4, 13.22], [-2.08, 1.2, 14.74], [-4.15, 0.0, 16.26], [-2.04, 1.23, 19.42], [-4.14, 0.03, 20.75], [-4.13, 2.41, 22.46], [-4.15, 0.0, 6.89], [-6.23, -1.18, 8.44], [-4.15, 4.8, 9.91], [-6.23, -1.2, 13.22], [-4.15, 4.8, 14.74], [-6.23, 3.6, 16.26], [-4.14, 4.8, 19.43], [-6.22, 3.64, 20.81], [-6.22, -1.15, 22.43], [-8.3, 0.0, 6.89], [-0.0, 2.41, 8.44], [-8.3, -2.4, 9.91], [-0.0, 2.4, 13.22], [-8.31, -2.4, 14.74], [-10.39, -3.6, 16.26], [-8.3, -2.4, 19.41], [-10.37, -3.58, 20.81], [-10.34, -1.17, 22.45], [-10.38, -3.6, 6.89], [-2.08, 6.01, 8.44], [-10.38, 1.2, 9.91], [-2.08, 6.0, 13.22], [-0.0, 4.8, 14.74], [-2.08, 3.6, 16.26], [-0.01, 4.81, 19.43], [-2.07, 3.63, 20.84], [-2.08, 6.03, 22.46], [-4.42, 0.63, 37.91], [-6.16, 2.42, 37.87], [-4.42, 2.42, 36.17], [-6.16, 0.62, 36.19], [-6.16, 2.42, 34.4], [-4.42, 0.63, 34.42], [-6.16, 0.62, 32.67], [-4.42, 2.42, 32.68], [-4.42, 0.62, 30.92], [-6.16, 2.42, 30.92], [-4.42, 2.42, 29.18], [-6.16, 0.62, 29.19], [-6.16, 2.42, 27.42], [-4.42, 0.62, 27.41], [-6.15, 0.63, 25.78], [-4.42, 2.42, 25.81], [-4.42, 4.22, 37.91], [-6.16, -1.17, 37.87], [-4.42, -1.18, 36.17], [-6.16, 4.22, 36.19], [-6.16, -1.17, 34.4], [-4.42, 4.22, 34.42], [-6.16, 4.22, 32.67], [-4.42, -1.18, 32.68], [-4.42, 4.22, 30.92], [-6.16, -1.18, 30.92], [-4.42, -1.18, 29.17], [-6.15, 4.22, 29.18], [-6.16, -1.18, 27.4], [-4.42, 4.23, 27.41], [-6.15, 4.21, 25.78], [-4.42, -1.18, 25.79], [-7.88, 0.63, 37.91], [-9.62, 2.42, 37.87], [-7.89, 2.42, 36.17], [-9.62, 0.62, 36.19], [-9.62, 2.42, 34.4], [-7.89, 0.63, 34.42], [-9.62, 0.62, 32.67], [-7.89, 2.42, 32.68], [-7.89, 0.62, 30.92], [-9.62, 2.42, 30.92], [-7.89, 2.42, 29.18], [-9.62, 0.62, 29.18], [-9.62, 2.42, 27.41], [-7.88, 0.62, 27.41], [-9.62, 0.63, 25.79], [-7.88, 2.42, 25.8], [-7.88, 4.22, 37.91], [-9.62, -1.17, 37.87], [-7.89, -1.18, 36.17], [-9.62, -2.98, 36.19], [-9.62, -1.17, 34.4], [-7.89, 4.22, 34.42], [-9.62, -2.97, 32.67], [-7.89, -1.18, 32.68], [-7.89, 4.22, 30.92], [-9.62, -1.18, 30.92], [-7.88, -1.18, 29.17], [-9.62, -2.97, 29.19], [-9.62, -1.18, 27.41], [-7.88, 4.22, 27.41], [-9.62, -2.98, 25.78], [-7.89, -1.18, 25.79], [-0.96, 4.22, 37.91], [-2.69, 6.02, 37.87], [-0.96, 6.02, 36.17], [-2.69, 4.22, 36.19], [-2.7, 6.02, 34.4], [-0.96, 4.22, 34.42], [-2.69, 4.22, 32.67], [-0.96, 6.02, 32.68], [-0.96, 4.22, 30.92], [-2.69, 6.02, 30.92], [-0.96, 6.02, 29.18], [-2.69, 4.22, 29.19], [-2.7, 6.02, 27.41], [-0.97, 4.22, 27.41], [-2.69, 4.22, 25.77], [-0.95, 6.02, 25.8], [-0.96, 0.63, 37.91], [-2.69, 2.42, 37.87], [-0.96, 2.42, 36.17], [-2.69, 0.62, 36.19], [-2.7, 2.42, 34.4], [-0.96, 0.63, 34.42], [-2.69, 0.62, 32.67], [-0.96, 2.42, 32.68], [-0.96, 0.62, 30.92], [-2.69, 2.42, 30.92], [-0.96, 2.42, 29.18], [-2.69, 0.62, 29.19], [-2.69, 2.42, 27.41], [-0.96, 0.62, 27.41], [-2.69, 0.63, 25.78], [-0.97, 2.42, 25.8]], "relaxed_positions_A": [[-6.23, 3.6, 6.89], [-8.31, 2.41, 8.44], [-6.22, 1.2, 9.91], [-8.31, 2.4, 13.22], [-6.23, 1.2, 14.74], [-8.31, 0.0, 16.26], [-6.22, 1.21, 19.53], [-8.3, 0.01, 20.94], [-8.31, 2.43, 22.58], [-2.07, 3.6, 6.89], [-4.16, 2.41, 8.44], [-2.07, 1.2, 9.91], [-4.15, 2.4, 13.22], [-2.08, 1.2, 14.74], [-4.15, 0.0, 16.26], [-2.06, 1.21, 19.53], [-4.15, 0.01, 20.94], [-4.14, 2.43, 22.57], [-4.15, 0.0, 6.89], [-6.23, -1.18, 8.44], [-4.15, 4.8, 9.91], [-6.23, -1.2, 13.22], [-4.15, 4.8, 14.74], [-6.23, 3.6, 16.26], [-4.15, 4.81, 19.53], [-6.22, 3.61, 20.94], [-6.22, -1.18, 22.59], [-8.3, 0.0, 6.89], [-0.0, 2.41, 8.44], [-8.3, -2.4, 9.91], [0.0, 2.4, 13.22], [-8.31, -2.4, 14.74], [-10.39, -3.6, 16.26], [-8.3, -2.39, 19.53], [-10.38, -3.59, 20.95], [-10.36, -1.17, 22.58], [-10.38, -3.6, 6.89], [-2.08, 6.01, 8.44], [-10.38, 1.2, 9.91], [-2.08, 6.0, 13.22], [0.0, 4.8, 14.74], [-2.08, 3.6, 16.26], [0.01, 4.81, 19.53], [-2.06, 3.61, 20.93], [-2.08, 6.02, 22.59], [-4.42, 0.63, 37.9], [-6.15, 2.42, 37.87], [-4.42, 2.42, 36.17], [-6.15, 0.62, 36.19], [-6.16, 2.42, 34.4], [-4.42, 0.63, 34.42], [-6.15, 0.62, 32.66], [-4.42, 2.42, 32.67], [-4.42, 0.62, 30.91], [-6.15, 2.42, 30.91], [-4.42, 2.42, 29.17], [-6.15, 0.62, 29.18], [-6.15, 2.42, 27.42], [-4.42, 0.62, 27.39], [-6.15, 0.62, 25.76], [-4.43, 2.42, 25.78], [-4.42, 4.22, 37.9], [-6.15, -1.17, 37.87], [-4.42, -1.17, 36.17], [-6.15, 4.22, 36.19], [-6.16, -1.17, 34.4], [-4.42, 4.22, 34.42], [-6.15, 4.22, 32.66], [-4.42, -1.17, 32.67], [-4.42, 4.22, 30.91], [-6.15, -1.17, 30.91], [-4.42, -1.17, 29.17], [-6.15, 4.22, 29.18], [-6.15, -1.17, 27.41], [-4.42, 4.23, 27.39], [-6.15, 4.22, 25.76], [-4.42, -1.17, 25.78], [-7.88, 0.63, 37.9], [-9.62, 2.42, 37.87], [-7.89, 2.42, 36.17], [-9.62, 0.62, 36.19], [-9.62, 2.42, 34.4], [-7.88, 0.63, 34.42], [-9.62, 0.62, 32.66], [-7.89, 2.42, 32.67], [-7.89, 0.62, 30.91], [-9.62, 2.42, 30.91], [-7.89, 2.42, 29.17], [-9.62, 0.62, 29.18], [-9.62, 2.42, 27.42], [-7.89, 0.62, 27.39], [-9.62, 0.62, 25.77], [-7.88, 2.42, 25.78], [-7.88, 4.22, 37.9], [-9.62, -1.17, 37.87], [-7.89, -1.17, 36.17], [-9.62, -2.97, 36.19], [-9.62, -1.17, 34.4], [-7.88, 4.22, 34.42], [-9.62, -2.97, 32.66], [-7.89, -1.17, 32.67], [-7.89, 4.22, 30.91], [-9.62, -1.17, 30.91], [-7.89, -1.17, 29.17], [-9.62, -2.97, 29.18], [-9.62, -1.17, 27.42], [-7.89, 4.23, 27.39], [-9.62, -2.97, 25.77], [-7.89, -1.17, 25.78], [-0.96, 4.22, 37.9], [-2.69, 6.02, 37.87], [-0.96, 6.02, 36.17], [-2.69, 4.22, 36.19], [-2.69, 6.02, 34.4], [-0.96, 4.22, 34.42], [-2.69, 4.22, 32.66], [-0.96, 6.02, 32.67], [-0.96, 4.22, 30.91], [-2.69, 6.02, 30.91], [-0.96, 6.02, 29.17], [-2.69, 4.22, 29.18], [-2.69, 6.02, 27.42], [-0.96, 4.22, 27.39], [-2.69, 4.22, 25.77], [-0.95, 6.02, 25.78], [-0.96, 0.63, 37.9], [-2.69, 2.42, 37.87], [-0.96, 2.42, 36.17], [-2.69, 0.62, 36.19], [-2.69, 2.42, 34.4], [-0.96, 0.63, 34.42], [-2.69, 0.62, 32.66], [-0.96, 2.42, 32.67], [-0.96, 0.62, 30.91], [-2.69, 2.42, 30.91], [-0.96, 2.42, 29.17], [-2.69, 0.62, 29.18], [-2.69, 2.42, 27.42], [-0.96, 0.62, 27.39], [-2.69, 0.62, 25.77], [-0.97, 2.42, 25.78]], "largest_force_eV_per_A": 0.025}, "notes_on_the_results": {"warnings": ["Alone, the slab of Cs₂O has states deep in its gap, as a face that isn't fully reconstructed does. Its bare levels, the dipole and the work may therefore be far from a real surface's, and so may the line-up where the crystals hardly bond.", "The Fermi level has reached r²SCAN's own valence band, whose carriers hold it back, so the barriers are less sure. The edges are read just behind the relaxed atoms."]}, "run_times": ["structure search with the learned potential PET-MAD and D3 (141 atoms): 195 s on 16 vCPUs (AMD EPYC).", "r²SCAN+rVV10 potentials and edges of a bulk crystal in our DFT code (3 atoms): 3 s on 16 vCPUs (AMD EPYC).", "HSE06 band edges of a bulk crystal in our DFT code (3 atoms): 13 s on 16 vCPUs (Intel Xeon).", "r²SCAN+rVV10 relaxation of a slab in our DFT code, 4 runs (96 to 141 atoms): 233 to 1,483 s each on 16 vCPUs (Intel Xeon).", "r²SCAN+rVV10 single point of a slab in our DFT code, 2 runs (141 atoms): 638 to 740 s each on 60 vCPUs (Intel Xeon).", "r²SCAN+rVV10 relaxation of a slab in our DFT code (45 atoms): 180 s on 16 vCPUs (Intel Xeon).", "r²SCAN+rVV10 single point of a slab in our DFT code, 3 runs (45 to 96 atoms): 132 to 540 s each on 16 vCPUs (Intel Xeon)."]}